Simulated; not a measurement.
{"material": "amorphous As₁₃Ge₁₀Se₅₃.₁Te₂₃.₉", "family": "chalcogenide glasses", "design": {"Ge": 10, "As": 13, "Sb": 0, "Si": 0, "Ga": 0, "chalcogens": {"Se": 69, "Te": 31}}, "nominal_atomic_percent": {"As": 13, "Ge": 10, "Se": 53.13, "Te": 23.87}, "method": "One small cell of this glass, which a learned potential quenched from the melt. r²SCAN-D3 in the DFT code relaxed the atoms without spin, in a cell whose volume the potential had set, and HSE06 was run on the result. A gap lies between a cell's highest filled and lowest empty levels at Γ. The gap without tail states leaves about four orbitals per hundred atoms out of each band. The formation energy is from the elements' crystals, with no correction. The quench is many orders of magnitude faster than any real melt's, and the glass has no hydrogen or pores, so a deposited film may be denser or lighter. This composition may crystallise or unmix when it is really melted. In tests r²SCAN-D3 lowered the potential's resting cells by 20 to 75 meV/atom, so the potential's structures are approximate.", "check_against_measurements": "None of these values has been checked against measurements.", "atoms_in_the_cell": {"As": 10, "Ge": 8, "Se": 42, "Te": 19}, "shows_crystalline_order": false, "formation_energy_ev_per_atom": -0.043, "r2scan_gap_ev": 1.137, "r2scan_gap_without_tail_states_ev": 1.488, "hse06_gap_ev": 1.649, "hse06_gap_without_tail_states_ev": 1.98, "relaxation": {"converged": true, "steps": 36, "energy_change_ev": -3.097, "largest_force_left_ev_per_angstrom": 0.05}, "structure_from_the_learned_potential": {"cubic_cell_side_angstrom": 13.72, "positions_angstrom": {"As": [[11.345, 2.824, 6.959], [4.297, 13.523, 11.279], [7.663, 8.859, 3.909], [7.527, 13.51, 2.414], [1.251, 5.377, 2.765], [11.923, 4.912, 4.239], [13.147, 11.156, 10.904], [9.685, 9.076, 9.112], [6.92, 4.124, 9.11], [7.283, 11.27, 10.96]], "Ge": [[12.262, 11.432, 7.467], [5.254, 0.958, 8.443], [1.547, 7.089, 6.024], [13.403, 5.31, 8.479], [5.595, 0.183, 4.964], [9.879, 10.784, 5.174], [10.505, 2.07, 10.249], [8.699, 1.725, 13.319]], "Se": [[9.047, 6.9, 4.297], [0.388, 7.323, 3.954], [10.246, 2.125, 1.356], [12.265, 13.376, 6.055], [9.379, 1.983, 8.154], [6.328, 0.941, 10.554], [1.418, 11.68, 12.243], [2.682, 5.02, 6.262], [2.459, 11.386, 3.554], [10.323, 3.154, 4.779], [1.865, 6.114, 11.051], [7.653, 10.573, 13.278], [9.703, 0.329, 11.671], [10.374, 4.156, 11.431], [11.345, 5.347, 1.864], [7.42, 9.094, 9.908], [1.947, 1.99, 12.829], [0.197, 7.534, 7.898], [4.887, 11.214, 10.777], [0.539, 11.233, 8.718], [5.6, 12.235, 3.264], [7.89, 9.879, 6.1], [11.142, 5.091, 7.77], [7.243, 1.594, 4.014], [6.638, 0.796, 0.391], [13.162, 8.763, 11.269], [5.412, 3.122, 7.472], [8.217, 3.859, 12.395], [9.98, 13.158, 5.451], [5.502, 5.766, 10.224], [3.095, 0.342, 9.22], [6.264, 13.017, 7.069], [4.457, 8.03, 2.137], [5.725, 6.637, 6.407], [13.444, 5.652, 0.875], [9.426, 10.228, 2.92], [13.435, 5.093, 10.862], [2.995, 8.991, 6.003], [11.832, 9.666, 5.944], [1.167, 3.694, 7.555], [4.582, 4.105, 1.427], [0.078, 3.503, 3.738]], "Te": [[3.275, 1.339, 5.115], [10.632, 8.303, 11.585], [2.3, 9.335, 12.755], [10.197, 10.626, 13.123], [5.502, 4.941, 3.668], [7.952, 5.949, 7.481], [13.014, 1.555, 9.718], [13.647, 0.195, 2.081], [13.291, 1.086, 12.419], [4.501, 8.315, 7.908], [4.306, 10.17, 0.763], [0.138, 11.226, 2.531], [2.156, 12.654, 5.774], [8.0, 5.381, 2.552], [10.255, 11.641, 9.122], [10.616, 13.371, 1.748], [3.924, 6.314, 0.289], [2.596, 0.879, 1.305], [3.589, 4.239, 10.932]]}}, "structure_relaxed_by_dft": {"cubic_cell_side_angstrom": 13.72, "positions_angstrom": {"As": [[11.693, 3.08, 7.089], [3.328, 12.772, 10.983], [8.339, 8.602, 3.732], [7.85, 0.838, 2.981], [1.211, 6.079, 2.299], [12.127, 4.877, 3.995], [12.627, 10.98, 11.161], [9.484, 8.871, 8.855], [6.473, 4.166, 9.541], [6.782, 11.057, 10.622]], "Ge": [[12.273, 11.415, 7.833], [5.032, 0.79, 8.795], [2.026, 7.171, 5.827], [0.089, 5.562, 8.272], [5.836, 0.443, 5.458], [10.485, 10.569, 5.137], [10.261, 2.165, 10.269], [8.411, 1.86, 13.291]], "Se": [[9.191, 6.46, 4.446], [0.456, 7.576, 4.052], [10.439, 1.407, 0.752], [12.47, 13.364, 6.455], [9.562, 2.34, 7.989], [5.343, 0.403, 11.144], [0.215, 11.188, 13.144], [3.079, 5.076, 6.234], [2.449, 11.39, 3.349], [11.041, 2.856, 4.739], [1.579, 5.573, 11.828], [7.085, 10.616, 12.999], [8.555, 0.77, 11.171], [10.323, 4.207, 11.537], [11.43, 4.784, 1.65], [7.234, 8.761, 9.778], [2.001, 1.45, 12.55], [1.029, 7.684, 7.94], [4.446, 10.633, 10.276], [0.44, 11.296, 9.247], [6.535, 12.682, 3.737], [8.354, 9.822, 5.838], [11.586, 5.493, 7.384], [7.077, 2.324, 4.781], [6.567, 1.212, 0.889], [12.685, 8.546, 10.959], [5.197, 2.962, 7.861], [8.263, 4.171, 12.738], [10.459, 12.967, 5.306], [4.791, 5.773, 10.034], [2.761, 0.089, 8.852], [6.419, 13.078, 7.495], [4.618, 8.091, 1.966], [6.157, 6.734, 6.419], [12.822, 6.591, 1.058], [10.39, 9.698, 2.935], [13.361, 5.027, 10.541], [3.68, 8.799, 5.421], [12.271, 9.58, 6.338], [1.291, 3.826, 7.141], [5.023, 4.643, 0.502], [0.615, 4.03, 3.335]], "Te": [[3.292, 1.002, 5.341], [10.21, 8.077, 11.267], [1.589, 8.998, 13.11], [9.683, 10.927, 13.046], [5.516, 5.345, 2.877], [7.885, 5.691, 7.912], [12.569, 0.982, 10.204], [0.152, 0.777, 2.536], [13.122, 1.273, 12.943], [5.122, 8.847, 7.556], [3.914, 10.157, 0.35], [0.006, 11.677, 2.836], [2.766, 12.061, 5.797], [8.34, 5.384, 2.317], [9.934, 11.491, 9.005], [10.038, 12.624, 1.481], [4.671, 7.153, 13.299], [2.584, 1.032, 1.373], [3.378, 3.903, 11.3]]}}, "run_times": ["a learned potential's quench at 0.5 K/ps in LAMMPS, 4 melts to a run, 4 runs (399 to 401 atoms): 5,979 to 6,722 s each on 4 vCPUs (AMD EPYC).", "a learned potential's quench of 6 small cells in LAMMPS (79 atoms): 229 s on 4 vCPUs (AMD EPYC).", "r²SCAN-D3 relaxation, 6 runs (79 to 82 atoms): 330 to 1,426 s each on 16 vCPUs (AMD EPYC, Intel Xeon).", "r²SCAN-D3 single point, 6 runs (79 to 82 atoms): 12 to 28 s each on 16 vCPUs (AMD EPYC, Intel Xeon).", "HSE06 single point, 6 runs (79 to 82 atoms): 35 to 111 s each on 16 vCPUs (AMD EPYC, Intel Xeon)."]}